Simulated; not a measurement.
{"property": "cleavage", "host": "BaZrO3", "host_structure": "cubic perovskite", "plane": "(1 1 0)", "series": ["The cleavage of cubic perovskite BaZrO3", "The cleavage of cubic perovskite crystals on (1 1 0)"], "definition": "The work of separation is the energy to part the crystal at a cut, per unit area, and so is the sum of the two new faces' energies. The rigid one moves the two sides apart with no atom relaxed, and the traction is its slope with the opening. The cut is the one with the lowest relaxed work that was found in the plane's own cell, and the lowest work also counts any wider cell that was searched. Griffith's toughness is the stress intensity at which a sharp mode-I crack on this plane releases the lowest work, by anisotropic elasticity in plane strain. It is given as a range over the directions of the crack's front. It leaves out lattice trapping and plastic flow, so a ductile metal's real toughness is far higher. The z axis is the plane's normal, so a slab's upper face is (1 1 0).", "method": "r²SCAN in VASP 6.6.1 (a patched build), on 30 atoms that are 17.8 Å thick, in a cell of 4.21 × 5.95 Å, with about 12.5 Å of vacuum once they're apart. The learned potential PET-MAD ranked 11 cuts of the plane's own cell, and searched the lowest for other forms, in 164 relaxations from shakes and bursts of heat. It searched 3 doubled cells likewise, for reconstructions and stepped cuts, in 3532 more. r²SCAN then relaxed the starts that are listed, and every value and structure here is DFT's. No atom was added or removed, and a reconstruction of a longer period would be missed. Forms in which N or O pairs as in a molecule were left out, where there was any other. Proposed forms in which a layer peels off were left out, since in a metastable crystal they begin another phase. So were clean faces on which the search's heat or hard shakes had put an atom on another element's site, or sunk one metal below another, which takes diffusion. The slab's middle, with 8 of its atoms, was held as in the crystal. The rest was relaxed on 8 k-points, and the energy is on 20 k-points, with Gaussian smearing of 0.07 eV and, where its faces differ, a dipole correction. A relaxation had that only if the slab has a gap and its two vacuum levels differ by over 1 eV. The closed cell has the same points in the plane, and its cut was opened by lengthening its third vector. All values are from plane waves to 600 eV and the PAW datasets Ba_sv_GW, Zr_sv_GW and O_GW_new. Stresses were corrected for the basis's Pulay stress. Moments, parallel on each face, were tried on the atoms that lose bonds, in the rigid cut and in any low slab with a gap under 0.6 eV. A magnetic state is given if it's over 4 meV lower, so where moments are just setting in, a traction can be too high by a few per cent of the peak. PBEsol and r²SCAN+rVV10 repeated the key energies, and the traction at r²SCAN's peak, as single points on its structures, strained to their own lattices, but for r²SCAN+rVV10, which is on r²SCAN's. HSE06 repeated the relaxed work on the unstrained structures and 8 k-points, with r²SCAN's change to the finer mesh added. The other functionals had the starting moments of r²SCAN's magnetic states, and tried no others. Bader's charges are from critic2. Neighbours are listed out to 2.57 Å, or to 1.22 times the nearest one's distance if that is more, and gaps are those on the k-mesh. There is no spin–orbit coupling, zero-point motion or temperature.", "known_errors": "On the cases calculated so far, the main method missed its check against published measurements, most of them taken from abstracts or at second hand: Griffith's toughness was off by 31% (0.18 MPa√m) at the median of 37 measured planes of brittle crystals, and too low in 25, and the order was right in 92% of the pairs whose measurements differ by over 30%. The plane of lowest toughness was one that is seen to cleave most readily in 36 of 47 crystals. In a sample of planes, a finer k-mesh or a thicker slab moved the work by under 1%, but by 3% where a face reconstructs deeply. Single points in a second code, our DFT code, on the same structures gave most works within 2%, and all within about 4%. With dispersion a slab still attracts its images: twice the vacuum raised such functionals' works by up to 0.013 J/m², which is 3% of a layered crystal's. A harder search of the wider cells was then added wherever a wider form competes, except in metallic elements, but such a plane may have a still lower one. The traction is that of the cut of the lowest rigid work, and on the learned potential another cut's peak is over 10% lower in 4% of planes.", "rigid_work_of_separation_J_per_m2": {"r2SCAN": 4.62, "PBEsol": 4.36, "r2SCAN+rVV10": 5.02}, "relaxed_work_of_separation_J_per_m2": {"r2SCAN": 2.79, "PBEsol": 2.58, "r2SCAN+rVV10": 3.19, "HSE06": 2.57}, "relaxed_work_of_separation_in_a_wider_cell_J_per_m2": {"r2SCAN": 2.7, "PBEsol": 2.48, "r2SCAN+rVV10": 3.09, "HSE06": 2.48}, "agreement_on_the_lowest_work": "The methods span 0.61 J/m², or 23% of their mean size.", "peak_traction_GPa": {"r2SCAN": 28.7, "PBEsol": 27.9, "r2SCAN+rVV10": 30.0}, "agreement_on_the_traction": "The methods span 2.1 GPa, or 7% of their mean size.", "opening_at_the_peak_r2SCAN_ang": 0.6, "Griffith_toughness_r2SCAN_MPa_sqrt_m": [0.84, 0.86], "stiffness_along_the_normal_r2SCAN_GPa": 294, "cut": {"bonds_broken_in_the_cell": "2 Zr–O of 2.10 Å, 6 Ba–O of 2.97 Å", "outermost_atoms": "1 O on both faces", "shape": "it shares one atomic plane's atoms between the sides", "bonds_broken_per_nm2": 32.0, "rigid_work_per_broken_bond_r2SCAN_eV": 0.9}, "perfect_crystal_r2SCAN": {"space_group": "Pm-3m (221)", "conventional_cell_to_which_the_indices_refer": {"a_ang": 4.205}, "gap_eV": 3.72, "atoms": [{"element": "O", "neighbours_ang": "2 Zr at 2.103", "bader_charge_e": -1.4}, {"element": "Ba", "neighbours_ang": "12 O at 2.974", "bader_charge_e": 1.58}, {"element": "Zr", "neighbours_ang": "6 O at 2.103", "bader_charge_e": 2.64}]}, "rigid_opening_r2SCAN": {"columns": ["opening_ang", "energy_J_per_m2", "traction_GPa", "gap_eV"], "rows": ["0 | 0.0 | -0.02 | 3.72", "0.15 | 0.116 | 14.5 | 3.59", "0.3 | 0.404 | 23.1 | 3.26", "0.45 | 0.787 | 27.4 | 2.97", "0.6 | 1.211 | 28.7 | 2.76", "0.8 | 1.778 | 27.6 | 2.57", "1.05 | 2.423 | 23.8 | 2.45", "1.4 | 3.146 | 17.5 | 2.4", "1.9 | 3.823 | 10.0 | 2.17", "2.6 | 4.289 | 4.12 | 2.03", "3.6 | 4.52 | 1.15 | 1.96", "apart | 4.616 | – | 1.94"]}, "starts_on_the_coarser_mesh_r2SCAN": [{"start": "the rigid cut", "work_J_per_m2": 2.79, "ended": "as the one given"}, {"start": "the rigid cut", "cut": {"bonds_broken_in_the_cell": "4 Zr–O of 2.10 Å, 8 Ba–O of 2.97 Å", "outermost_atoms": "1 O on the upper face and 2 O on the lower", "shape": "the sides interlock by 1.49 Å"}, "work_J_per_m2": 8.22}, {"start": "the rigid cut", "cut": {"bonds_broken_in_the_cell": "2 Zr–O of 2.10 Å, 8 Ba–O of 2.97 Å", "outermost_atoms": "1 Zr + 1 O on the upper face and 1 Ba on the lower", "shape": "it shares one atomic plane's atoms between the sides"}, "work_J_per_m2": 3.46}, {"start": "the potential's lowest", "work_J_per_m2": 2.79}, {"start": "a shake of the best", "work_J_per_m2": 2.79}, {"start": "the potential's lowest", "cells": 2, "cut": "another, which is stepped", "work_J_per_m2": 2.7, "ended": "as the one given"}, {"start": "a shake of the best", "cells": 2, "cut": "another, which is stepped", "work_J_per_m2": 2.7}], "relaxed_slab_r2SCAN": {"slab_gap_eV": 3.62, "ionisation_energy_of_the_highest_filled_level_which_may_be_a_surface_state_eV": 5.93, "outermost_atoms_of_either_face": [{"element": "O", "depth_ang": 0.0, "moved_outwards_ang": -0.46, "moved_sideways_ang": 0.29, "neighbours_ang": "1 Zr at 1.920", "bader_charge_e": -1.32}, {"element": "Ba", "depth_ang": 0.94, "moved_outwards_ang": 0.09, "moved_sideways_ang": 0.03, "neighbours_ang": "2 O at 2.611, 1 O at 2.756, 2 O at 2.828, 1 O at 3.053", "bader_charge_e": 1.58}, {"element": "O", "depth_ang": 0.95, "moved_outwards_ang": 0.08, "moved_sideways_ang": 0.19, "neighbours_ang": "2 Zr at 2.141", "bader_charge_e": -1.41}, {"element": "Zr", "depth_ang": 1.08, "moved_outwards_ang": -0.05, "moved_sideways_ang": 0.19, "neighbours_ang": "1 O at 1.920, 1 O at 1.966, 2 O at 2.141, 1 O at 2.267", "bader_charge_e": 2.51}, {"element": "O", "depth_ang": 2.35, "moved_outwards_ang": 0.16, "moved_sideways_ang": 0.2, "neighbours_ang": "1 Zr at 2.068, 1 Zr at 2.267", "bader_charge_e": -1.41}], "structure": {"cell_ang": [[4.205, 0.0, 0.0], [0.0, 5.947, 0.0], [0.0, 0.0, 30.3]], "atoms_ang": ["O -2.103 1.778 6.706", "O -2.103 1.253 9.446", "Ba 0.000 3.007 7.646", "Zr -2.103 0.194 7.790", "O 0.000 -0.184 7.656", "O -2.103 4.264 9.060", "O -2.103 4.496 12.138", "Ba 0.000 5.934 10.753", "Zr -2.103 2.993 10.692", "O 0.000 2.937 10.698", "O -2.103 7.481 12.263", "O -2.103 7.434 15.171", "Ba 0.000 8.921 13.684", "Zr -2.103 5.947 13.684", "O 0.000 5.947 13.684", "O -2.103 10.408 15.171", "O -2.103 10.455 18.079", "Ba 0.000 11.895 16.658", "Zr -2.103 8.921 16.658", "O 0.000 8.921 16.658", "O -2.103 13.417 18.204", "O -2.103 13.185 21.282", "Ba 0.000 14.855 19.589", "Zr -2.103 11.914 19.650", "O 0.000 11.858 19.644", "O -2.103 16.122 20.896", "O -2.103 16.646 23.636", "Ba 0.000 17.876 22.696", "Zr -2.103 15.062 22.552", "O 0.000 14.684 22.687"]}}, "slab_in_the_wider_cell_r2SCAN": {"cell": "5.95 × 8.41 Å", "sort": "a stepped cut, which shares the atoms otherwise between the sides", "slab_gap_eV": 3.83, "ionisation_energy_of_the_highest_filled_level_which_may_be_a_surface_state_eV": 6.19, "outermost_atoms_of_either_face": [{"element": "O", "depth_ang": 0.0, "neighbours_ang": "1 Zr at 1.920", "bader_charge_e": -1.32}, {"element": "Ba", "depth_ang": 0.97, "neighbours_ang": "2 O at 2.612, 2 O at 2.787, 2 O at 2.976, 1 O at 3.043", "bader_charge_e": 1.57}, {"element": "O", "depth_ang": 1.09, "neighbours_ang": "2 Zr at 2.115", "bader_charge_e": -1.41}, {"element": "Zr", "depth_ang": 1.14, "neighbours_ang": "1 O at 1.920, 1 O at 1.966, 2 O at 2.115, 1 O at 2.263", "bader_charge_e": 2.51}, {"element": "O", "depth_ang": 2.3, "neighbours_ang": "1 Zr at 2.094, 1 Zr at 2.263", "bader_charge_e": -1.42}], "structure": {"cell_ang": [[0.0, 5.947, 0.0], [-8.411, 0.0, 0.0], [0.0, 0.0, 30.3]], "atoms_ang": ["O -2.103 1.766 6.689", "O -2.103 -4.693 9.502", "O 2.103 -1.256 9.502", "O 2.103 -1.768 6.689", "Ba 0.000 -2.974 7.661", "Zr -2.103 0.222 7.830", "O 0.000 -0.001 7.776", "Ba 4.205 -2.974 7.661", "Zr 2.103 -0.223 7.830", "O 4.205 -0.001 7.776", "O -2.103 -1.720 8.992", "O -2.103 -7.347 12.101", "O 2.103 -4.550 12.101", "O 2.103 -4.229 8.992", "Ba 0.000 -5.948 10.760", "Zr -2.103 -2.944 10.691", "O 0.000 -2.974 10.704", "Ba 4.205 -5.948 10.760", "Zr 2.103 -3.004 10.691", "O 4.205 -2.974 10.704", "O -2.103 -4.363 12.295", "O -2.103 -10.409 15.171", "O 2.103 -7.435 15.171", "O 2.103 -7.533 12.295", "Ba 0.000 -8.922 13.684", "Zr -2.103 -5.948 13.684", "O 0.000 -5.948 13.684", "Ba 4.205 -8.922 13.684", "Zr 2.103 -5.948 13.684", "O 4.205 -5.948 13.684", "O -2.103 -7.435 15.171", "O -2.103 -13.284 18.047", "O 2.103 -10.507 18.047", "O 2.103 -10.409 15.171", "Ba 0.000 -11.895 16.658", "Zr -2.103 -8.922 16.658", "O 0.000 -8.922 16.658", "Ba 4.205 -11.895 16.658", "Zr 2.103 -8.922 16.658", "O 4.205 -8.922 16.658", "O -2.103 -10.320 18.241", "O -2.103 -16.589 21.350", "O 2.103 -13.150 21.350", "O 2.103 -13.471 18.241", "Ba 0.000 -14.869 19.582", "Zr -2.103 -11.865 19.650", "O 0.000 -11.895 19.638", "Ba 4.205 -14.869 19.582", "Zr 2.103 -11.926 19.650", "O 4.205 -11.895 19.638", "O -2.103 -13.614 20.840", "O -2.103 -19.050 23.653", "O 2.103 -16.636 23.653", "O 2.103 -16.125 20.840", "Ba 0.000 -17.843 22.680", "Zr -2.103 -14.647 22.512", "O 0.000 -14.869 22.566", "Ba 4.205 -17.843 22.680", "Zr 2.103 -15.092 22.512", "O 4.205 -14.869 22.566"]}}, "run_times": ["r²SCAN relaxation of the crystal, in VASP (5 atoms): 113 s on 16 vCPUs (AMD EPYC).", "a search of cuts and their faces on the learned potential PET-MAD (30 atoms): 530 s on 16 vCPUs (AMD EPYC).", "r²SCAN relaxation of a slab, in VASP, 5 runs (30 atoms): 702 to 6,135 s each on 16 vCPUs (AMD EPYC, Intel Xeon).", "r²SCAN relaxation of a slab, from a shake, in VASP (30 atoms): 2,699 s on 16 vCPUs (Intel Xeon).", "r²SCAN single point of a slab, in VASP, 6 runs (30 atoms): 391 to 1,811 s each on 16 vCPUs (AMD EPYC, Intel Xeon).", "r²SCAN single point of the closed cell, in VASP, 2 runs (30 atoms): 171 to 289 s each on 16 vCPUs (AMD EPYC).", "r²SCAN single point of a partly opened cut, in VASP, 10 runs (30 atoms): 238 to 390 s each on 16 vCPUs (AMD EPYC, Intel Xeon).", "PBEsol relaxation of the crystal, in VASP (5 atoms): 33 s on 16 vCPUs (AMD EPYC).", "PBEsol single point of the closed cell, in VASP (30 atoms): 377 s on 16 vCPUs (AMD EPYC).", "PBEsol single point of a slab, in VASP, 2 runs (30 atoms): 419 to 500 s each on 16 vCPUs (AMD EPYC).", "PBEsol single point of a partly opened cut, in VASP (30 atoms): 222 s on 16 vCPUs (AMD EPYC).", "r²SCAN+rVV10 single point of the closed cell, in VASP (30 atoms): 260 s on 16 vCPUs (AMD EPYC).", "r²SCAN+rVV10 single point of a slab, in VASP, 2 runs (30 atoms): 641 to 657 s each on 16 vCPUs (AMD EPYC).", "r²SCAN+rVV10 single point of a partly opened cut, in VASP (30 atoms): 308 s on 16 vCPUs (AMD EPYC).", "HSE06 single point of the closed cell, in VASP (30 atoms): 2,488 s on 32 vCPUs (AMD EPYC).", "HSE06 single point of a slab, in VASP, 3 runs (30 to 60 atoms): 4,669 to 11,126 s each on 32 vCPUs (AMD EPYC).", "a search of faces in a wider cell on the learned potential PET-MAD, 6 runs (60 atoms): 1,826 to 8,027 s each on 16 vCPUs (AMD EPYC).", "r²SCAN relaxation of a slab, in VASP, 3 runs (60 atoms): 854 to 1,859 s each on 32 vCPUs (AMD EPYC, Intel Xeon).", "r²SCAN relaxation of a slab, from a shake, in VASP (60 atoms): 6,333 s on 32 vCPUs (Intel Xeon).", "r²SCAN single point of a slab, in VASP, 4 runs (60 atoms): 760 to 2,386 s each on 32 vCPUs (AMD EPYC, Intel Xeon).", "PBEsol single point of a slab, in VASP, 2 runs (60 atoms): 1,972 to 1,988 s each on 32 vCPUs (AMD EPYC, Intel Xeon).", "r²SCAN+rVV10 single point of a slab, in VASP, 2 runs (60 atoms): 1,486 to 1,737 s each on 32 vCPUs (AMD EPYC).", "r²SCAN phonons and stiffness of the unstrained crystal, in VASP (20 atoms): 229 s on 32 vCPUs (AMD EPYC)."]}